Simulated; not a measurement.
{"film": "amorphous In–W oxide (In:W = 5:1)", "defect": "an oxygen vacancy", "series": "Oxygen vacancies in amorphous In–W oxide (In:W = 5:1), from site to site", "method": "Plane-wave PAW DFT in our DFT code, at the one k-point (¼, ¼, ¼) and at the film's own fixed lattice. r²SCAN found the structures, with the middle of a smooth cutoff at 330 eV in the searches and then at 540 eV. HSE06, DD-PBE0 and HISS are single points at those structures, at 510 eV. DD-PBE0 has 1/ε∞ = 0.258 of exact exchange, by the film's calculated ε∞, and HISS is a double range-separated hybrid. An even number of electrons was relaxed without spin, and then tested for a lower magnetic state in r²SCAN, but in the hybrids' single points only at saddles with a narrow gap, and where W has about a fifth or more of r²SCAN's highest filled level. \"HSE06, relaxed\" is no single point, but has each structure converged again in HSE06. At each charge DFT relaxed starting structures about the site, and for a full shell that stayed there a learned potential proposed more. The lowest form at the site was taken, which needn't be the lowest in the cell. Where hops were searched, it then settled, step by step, into any lower minimum that it reaches with its electrons kept, either over less than 0.2 eV or, if that minimum is no hop away, by a way no higher than its lowest hop. Values are for the settled form unless they say otherwise. No search was made for single electrons on one or two W ions, which r²SCAN may not hold. A vacancy lies at that O site of the perfect film which is left over when all O are matched to those by the least movement, so it can move while trapped electrons stay on some of the same metals. An ionised one often settles at another site, and its main level then includes that move. Annealing, which wasn't done, would let an ionised one find lower sites and the glass close up further about it, and so raise its levels. Where no other start held two electrons, some moved metals or an O by 1 to 3 Å to make room for them, and how fast such a form arises is unknown. A hop moves an O or H by over 1.5 Å to another site, or changes what an H is bonded to. It keeps any trapped electrons at every minimum and saddle on its way, and in r²SCAN has a barrier back of at least 0.15 eV. Its barrier is r²SCAN's highest saddle over the start, with no zero-point energy or correction for images. Where it has several, those within 0.1 eV of that one were tested too, and some lower ones, as where its prefactor is large. Its rate adds the waiting time over any of them that lengthens the wait by a quarter or more in some method. An untested one may still be the slowest. A rate is along that one way, and counts no time in any minimum but the start. A hop's end may fall further. A single hop may be undone, so these aren't the activation energies of diffusion. Climbing-image nudged elastic bands (NEBs) ran towards the likeliest neighbouring minima. A saddle was sought at each hump, and any that converged was relaxed down both sides, until saddles, or NEBs with no hump, joined the two ends, or a few rounds had run. The lowest hops found are given, with each sort of end in turn. Rates are from harmonic transition-state theory with quantum modes and no thermal expansion, times Skodje and Truhlar's tunnelling factor for a parabolic barrier. A prefactor is one saddle's rate divided by exp(−barrier/kT), so it includes the zero-point energy, which the barrier leaves out. Every method's rate has r²SCAN's prefactor, in which any other mode within 15 cm⁻¹ of zero counts as 15. The modes are the whole cell's, at the lower cutoff. Structures and charges are r²SCAN's. A metal counts as bonded to O and to H within 2.65 and 2.45 Å for In and 2.55 and 2.25 Å for W. A bond to O is broken or made if it passes that by 0.15 Å on both sides. Coordinates are in Å from the O, the vacant site, the H or the middle of two H.", "film's_making": "The film is modelled by 6 cubic and periodic cells of 165 atoms, with no surface and no hydrogen of their own. They're fully oxidised (In at +3, W at +6), so no cation dopes them, and they have no carriers. A learned potential cooled each from a melt, at 30 K/ps from 1,900 to 700 K, at no pressure. Its cations began mixed at random, and cells so small can't show whether they would separate. r²SCAN relaxed the cells to zero pressure, though a cube keeps a shear stress, mostly of 1 to 2 GPa, and aged them: it put a vacancy (neutral, and +2) or a proton at each O, or a hydride beside each metal atom, relaxed, undid that and relaxed again, and kept forms that were over 0.04 eV lower with no O–O or metal–metal bond. A wider search can still find lower ones. A sputtered or ALD film isn't made so, and its structure may differ.", "known_errors": "A random sample of defects was repeated, across some tens of amorphous oxides of In or Sn with various other cations. At the same structures, 55 r²SCAN barriers differed in VASP by 0.04 eV (root mean square; 5% of their mean). Against the RPA at the same structures, 227 barriers differed by 14% of their mean in r²SCAN, 8% in HSE06, 7% in DD-PBE0 and 18% in HISS (root mean squares). On average r²SCAN's were 7% lower, and HISS's 7% higher. The following tests are of the same methods in amorphous In–Ga–Zn oxides, and not in this film. At 34 sites r²SCAN's search was repeated with twice the effort and another seed. Of their 50 lowest barriers, 37 stayed within 0.05 eV. The rest moved by a median of 24%, and three several-fold, mostly as the defect began in another form. At the full cutoff and with opposite finite differences, 12 hops' r²SCAN prefactors moved by 0.08 of a decade (root mean square; 20%), but the harmonic approximation itself wasn't tested. Converged again in cells eight times as large, in r²SCAN at the lower cutoff, 61 barriers moved by 0.10 eV (root mean square; 12% of their mean), and most where the defect rearranges the film widely. Nine more had saddles whose filled level lay over r²SCAN's conduction edge or within 0.3 eV of it, and at least four of those ionised. Even with their electrons kept at the defect, the nine fell by 25% on average (17% in HSE06 at those structures), and two by over 75%. ", "lab_check": "Nothing that this method gives for defects in this film has been checked against measurements. Against six measured amorphous oxides with Sn or Mg, HSE06's gaps were on average 31% too narrow, and HISS's and DD-PBE0's 12 and 15% off (root mean squares). What follows is of the same method in oxides of In, Ga and Zn alone. We found no measured barrier or rate that is known to be this defect's, so these values are unchecked. Models of films' anneals and transistors' drift that were built on like calculations have missed their tests against measurements.", "cell": {"atoms": "In50 W10 O105", "side_Å": 13.28, "film's_density_g/cm³": 6.73}, "site": "cell 2, site 163 (In3), an O that was chosen at random, apart from its cell's others", "charges": [{"charge": "+2", "start": {"vacant_O_site_in_the_perfect_film,_which_isn't_the_chosen_one": {"its_metals_(and_how_many_O_each_has)": "In at 2.09 Å (6 O), In at 2.19 Å (5 O), In at 2.25 Å (5 O)", "Bader_charge_e": -1.29, "electron's_potential_energy_over_the_mean_at_O_eV": 0.4}}, "search": "22 relaxations at neighbouring places, 23 NEBs and 28 saddles", "hops": [{"hop": "the vacancy moves", "saddles_on_the_way": 1, "film's_change": {"furthest_move": "O by 2.14 Å", "move_over_0.5_Å": "2 O", "bonds_broken": "1 In–O", "bonds_made": "2 In–O"}, "saddle": {"its_unstable_mode_moves_most": "O", "moving_O's_metals": "In at 1.97 Å (5 O), In at 1.99 Å (5 O)", "atoms_within_3.5_Å_of_the_moving_O_xyz": "O 0.00 0.00 0.00; In 0.86 -1.36 -1.12; In -0.32 1.21 1.55; O -0.18 2.23 -1.97; O -1.87 2.29 0.66; O -0.91 -0.89 -2.75; O 1.06 0.30 2.95; O -0.42 -3.07 -0.85; O 0.77 3.08 0.57; In 2.00 2.40 -0.97", "imaginary_wavenumber_cm⁻¹": 115}, "end": {"metals_about_the_emptied_site": "In3"}, "end_over_the_start_eV": {"r²SCAN": 0.45, "HSE06": 0.53, "DD-PBE0": 0.54, "HISS": 0.7, "HSE06, relaxed": 0.49}, "barrier_eV": {"r²SCAN": 0.79, "HSE06": 0.78, "DD-PBE0": 0.79, "HISS": 0.81, "HSE06, relaxed": 0.78}, "barrier's_range_across_methods": {"eV": 0.03, "percent_of_their_mean": 4}, "zero-point_change_eV": -0.02, "rates": {"100 °C": {"prefactor_THz": 20.0, "log10_of_the_rate_per_second": {"r²SCAN": 2.7, "HSE06": 2.7, "DD-PBE0": 2.7, "HISS": 2.4, "HSE06, relaxed": 2.8}, "range_in_decades": 0.4}, "250 °C": {"prefactor_THz": 21.0, "log10_of_the_rate_per_second": {"r²SCAN": 5.8, "HSE06": 5.8, "DD-PBE0": 5.8, "HISS": 5.6, "HSE06, relaxed": 5.8}, "range_in_decades": 0.3}, "400 °C": {"prefactor_THz": 21.0, "log10_of_the_rate_per_second": {"r²SCAN": 7.4, "HSE06": 7.5, "DD-PBE0": 7.4, "HISS": 7.3, "HSE06, relaxed": 7.5}, "range_in_decades": 0.2}}}, {"hop": "the vacancy moves", "saddles_on_the_way": 3, "at_the_highest": "a rearrangement on the way", "film's_change": {"furthest_move": "O by 2.21 Å", "move_over_0.5_Å": "10 O, 4 In and 1 W", "bonds_broken": "9 In–O", "bonds_made": "11 In–O and 1 W–O"}, "saddle": {"its_unstable_mode_moves_most": "O", "moving_O's_metals": "W at 1.77 Å (6 O), In at 2.52 Å (6 O), In at 2.57 Å (6 O)", "atoms_within_3.5_Å_of_the_moving_O_xyz": "O 0.00 0.00 0.00; W 0.77 1.08 -1.18; In -1.76 -1.80 -0.13; O 1.34 2.10 0.60; In 1.44 0.56 2.05; O 0.12 0.10 -2.60; O -0.45 -2.23 1.42; O -0.20 2.62 -1.25; O 2.57 0.71 -1.30; O -0.48 0.46 3.04; O -2.92 -0.43 1.03; O -0.83 -2.37 -1.95; In -0.48 3.28 0.82", "imaginary_wavenumber_cm⁻¹": 55}, "end": {"metals_about_the_emptied_site": "In3"}, "end_over_the_start_eV": {"r²SCAN": 0.65, "HSE06": 0.91, "DD-PBE0": 0.92, "HISS": 1.2, "HSE06, relaxed": 0.92}, "barrier_eV": {"r²SCAN": 0.85, "HSE06": 1.03, "DD-PBE0": 1.04, "HISS": 1.29, "HSE06, relaxed": 1.02}, "barrier's_range_across_methods": {"eV": 0.44, "percent_of_their_mean": 42}, "zero-point_change_eV": -0.07, "rates": {"100 °C": {"prefactor_THz": 81.0, "log10_of_the_rate_per_second": {"r²SCAN": 2.4, "HSE06": -0.1, "DD-PBE0": -0.2, "HISS": -3.5, "HSE06, relaxed": 0.1}, "range_in_decades": 5.9}, "250 °C": {"prefactor_THz": 63.0, "log10_of_the_rate_per_second": {"r²SCAN": 5.6, "HSE06": 3.8, "DD-PBE0": 3.8, "HISS": 1.4, "HSE06, relaxed": 3.9}, "range_in_decades": 4.2}, "400 °C": {"prefactor_THz": 56.0, "log10_of_the_rate_per_second": {"r²SCAN": 7.4, "HSE06": 6.0, "DD-PBE0": 5.9, "HISS": 4.1, "HSE06, relaxed": 6.1}, "range_in_decades": 3.3}}}, {"hop": "the vacancy moves", "saddles_on_the_way": 3, "film's_change": {"furthest_move": "O by 1.59 Å", "move_over_0.5_Å": "3 O and 5 In", "bonds_broken": "6 In–O", "bonds_made": "6 In–O"}, "saddle": {"its_unstable_mode_moves_most": "O", "moving_O's_metals": "In at 2.08 Å (5 O), In at 2.13 Å (5 O)", "atoms_within_3.5_Å_of_the_moving_O_xyz": "O 0.00 0.00 0.00; In -0.37 1.89 -0.79; In 0.63 -1.87 0.80; In -2.29 -0.21 1.50; O -0.87 -1.49 2.14; O 0.64 1.03 -2.53; In 2.40 0.43 -1.50; O 0.17 -3.23 -0.71; O -0.29 3.32 0.64; O -2.84 1.72 0.78; O -2.00 -1.06 -2.59; O -2.12 1.74 -2.16", "imaginary_wavenumber_cm⁻¹": 188}, "end": {"metals_about_the_emptied_site": "In3"}, "end_over_the_start_eV": {"r²SCAN": 0.57, "HSE06": 0.81, "DD-PBE0": 0.83, "HISS": 1.13, "HSE06, relaxed": 0.81}, "barrier_eV": {"r²SCAN": 0.9, "HSE06": 1.15, "DD-PBE0": 1.17, "HISS": 1.47, "HSE06, relaxed": 1.16}, "barrier's_range_across_methods": {"eV": 0.57, "percent_of_their_mean": 49}, "zero-point_change_eV": -0.08, "rates": {"100 °C": {"prefactor_THz": 210.0, "log10_of_the_rate_per_second": {"r²SCAN": 2.2, "HSE06": -1.3, "DD-PBE0": -1.5, "HISS": -5.5, "HSE06, relaxed": -1.3}, "range_in_decades": 7.7}, "250 °C": {"prefactor_THz": 150.0, "log10_of_the_rate_per_second": {"r²SCAN": 5.5, "HSE06": 3.0, "DD-PBE0": 2.9, "HISS": 0.0, "HSE06, relaxed": 3.0}, "range_in_decades": 5.5}, "400 °C": {"prefactor_THz": 130.0, "log10_of_the_rate_per_second": {"r²SCAN": 7.4, "HSE06": 5.5, "DD-PBE0": 5.3, "HISS": 3.1, "HSE06, relaxed": 5.5}, "range_in_decades": 4.3}}}]}, {"charge": "0", "start": {"vacant_O_site_in_the_perfect_film": {"its_metals_(and_how_many_O_each_has)": "In at 2.11 Å (5 O), In at 2.14 Å (6 O), In at 2.14 Å (5 O)", "Bader_charge_e": -1.28, "electron's_potential_energy_over_the_mean_at_O_eV": 0.53}, "trapped_electrons": {"of_the_highest_filled_level": "In with 4 O has 14% (and gains 0.45 e), In with 4 O has 14% (and gains 0.47 e)", "closest_of_those_metals": "In–In at 3.04 Å, against 3.48 in the perfect film"}}, "search": "13 relaxations at neighbouring places, 11 NEBs and 14 saddles", "ionising": "It can give electrons to the conduction band. In r²SCAN the lowest such way found has its top 0.10 eV over the start. That is only an upper bound, and has no rate, since the band lies well over its true edge at this k-point.", "hops": "None with a converged saddle and its electrons trapped all the way was found within about 3.5 eV, which doesn't show that there is none.", "notes": ["The search went on past any minimum in which its electrons stayed on the same two metals, or in the same lone pair of a Sn, Sb or Ge, and counted that as its own site."]}], "note_on_the_runs": "A run of rough relaxations has up to four, with the time of all and the steps of the longest.", "run_times": ["rough r²SCAN relaxations of a search, in our DFT code, 11 runs (164 atoms): 84 to 1,986 s each on 4 vCPUs (AMD EPYC, Intel Xeon).", "rough r²SCAN bands, with their saddles and descents, in our DFT code, 34 runs (164 atoms): 352 to 7,745 s each on 4 vCPUs (AMD EPYC, Intel Xeon).", "r²SCAN saddle search and single point, in our DFT code, 4 runs (164 atoms): 368 to 1,156 s each on 8 vCPUs (AMD EPYC, Intel Xeon).", "single points in HSE06, DD-PBE0, HISS, with the search for lower states, in our DFT code, 6 runs (164 atoms): 46 to 72 s each on one H100.", "HSE06 saddle search and single point, in our DFT code, 3 runs (164 atoms): 36 to 59 s each on one H100.", "r²SCAN relaxation and single point, in our DFT code, 3 runs (164 atoms): 397 to 785 s each on 8 vCPUs (AMD EPYC, Intel Xeon).", "HSE06 relaxation and single point, in our DFT code, 3 runs (164 atoms): 25 to 32 s each on one H100.", "the whole cell's rough r²SCAN force constants, by finite differences, in our DFT code, 4 runs (164 atoms): 191 to 237 s each on one H100."]}